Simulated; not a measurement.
{"formula": "K2Be5As4", "space_group": "Cmcm", "property": "orbital make-up of the electronic states", "method": {"name": "r²SCAN, with Löwdin's projections of the states", "program": "our DFT code", "known_error": "In our tests on 61 crystals, our DFT code and VASP agreed within 0.05 eV on a centre and 1 point on a share nine times in ten, but another choice of orbitals often changes a share by 10 to 60% of itself, and typically moves a centre by 0.1 eV, or by 0.3 for an early metal's d and 0.7 for a metal's p."}, "notes": ["Our DFT code projects the states on free atoms' orbitals, made orthogonal by Löwdin's method, and our own script averages over energy, so counts and shares are approximate.", "A shell's centre is the mean energy of the middle 80% of its filled states, over all its element's atoms, and its marks are the means around their 10% and 90% points. Its count includes its share of the bonds, so a formally empty shell has one too.", "Energies are from the valence-band top, and states are counted down to −17 eV. A shell may have gaps between its marks, so its centre is a mean and needn't be a level. Weight in a distant band can pull a mark far out, and the centre too.", "The shares of the highest filled and the lowest empty state are means over any states that are degenerate with them. Those within 0.3 eV can differ, since a flatter band nearby can outweigh that state.", "The remaining notes are on the crystal's structure and ground state.", "The gap in r²SCAN is typically 20 to 30% too narrow, by our tests."], "caution": "Some of these results are doubtful; see the notes after them.", "structure": {"cell": {"a": 10.719, "b": 6.43, "c": 10.782}, "sites": [["K", "8e", 0.2229, 0, 0], ["Be", "4c", 0, 0.0056, 0.25], ["Be", "8f", 0, 0.3516, 0.6142], ["Be", "8g", 0.1354, 0.3952, 0.25], ["As", "8f", 0, 0.2793, 0.0975], ["As", "8g", 0.1578, 0.7623, 0.25]], "relaxed_in": "r²SCAN", "starting_structure": "a guess, made by putting other elements into another crystal's structure, and relaxing or resizing it with learned potentials"}, "values": {"filled_shells": {"K 3p": {"electrons_per_atom": 6.0, "centre_eV": -14.47, "lower_mark_eV": -14.8, "upper_mark_eV": -14.0}, "As 4s": {"electrons_per_atom": 1.3, "centre_eV": -10.77, "lower_mark_eV": -12.3, "upper_mark_eV": -6.0}, "As 4p": {"electrons_per_atom": 3.8, "centre_eV": -2.84, "lower_mark_eV": -5.5, "upper_mark_eV": -0.9}}, "shares_within_0.3_eV_of_the_valence_band_top_percent": {"As 4p": 82, "As 4s": 1, "the rest": 17}, "shares_within_0.3_eV_of_the_conduction_band_bottom_percent": {"As 4s": 12, "As 4p": 8, "the rest": 79}, "shares_of_the_highest_filled_state_percent": {"As 4p": 85, "the rest": 15}, "shares_of_the_lowest_empty_state_percent": {"As 4s": 13, "As 4p": 7, "the rest": 80}}, "ground_state": {"method": "r²SCAN", "program": "our DFT code", "energy_above_hull_meV_per_atom": 42, "magnetic_order": "none"}, "notes_on_the_results": {"notes": ["The highest energy at which K 3p holds most of the states is −14.10 eV, and the next band begins 1.20 eV above that.", "The rest of the states lies in shells that aren't named, such as most elements' outer s, or in no orbital, as between the atoms. At the conduction-band bottom it is so large that the named shells are a poor description. Most metals' empty p shells aren't projected on, so their neighbours' counts and shares take in part of that weight."]}, "run_times": {"this_property": ["Our DFT code, r²SCAN single point with density of states (22 atoms, 75 k-points, 600-point k-mesh for the density of states): 49 s on 16 vCPUs (Intel Xeon)."]}}